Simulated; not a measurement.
{"property": "nucleation of a metal on a surface: a small cluster, flat against heaped", "metal": "Au", "atoms": 4, "substrate": "bare β-Mo₂N(001)", "series": ["Au clusters on bare β-Mo₂N(001), by the number of atoms", "Clusters of 4 atoms on bare β-Mo₂N(001), by the metal", "Clusters of 4 Au atoms, by the substrate"], "slab": "The slab was cut from the bulk crystal, with 4 atomic layers. The lowest 2 are held at the bulk's places. Its cell has 96 atoms. In r²SCAN+rVV10 this slab is slightly lower with weak magnetic moments, which may be an artefact of the functional.", "method": "Plane-wave PAW DFT, with a dipole correction, a 3×3 k-mesh and 0.15 eV of Gaussian smearing, from which the energies are extrapolated to none. PBEsol (cutoff 510 eV) chose the structures. r²SCAN+rVV10 (510 eV) and RPBE (510 eV) relaxed those again wherever they give a value, with no wider search. All are on r²SCAN+rVV10's lattice. In the DFT code each final energy had a search for lower electronic states with collinear spins, which doesn't try every magnetic order. There is no spin–orbit, zero-point or thermal term, and no vibrations were calculated. The free atom is in each method's lowest state, which needn't be the real atom's.", "search": "The learned potentials PET-MAD-S v1.6.0 and PET-OMat-S v1.0.0 (with D3) and a third one relaxed 490 random, grown and altered starts, and any that split or came within 4.3 Å of its periodic image was dropped. PBEsol at 450 eV on a 2×2 k-mesh shifted off Γ began to relax 11 of their low structures, and went on with 7, of which 4 had the full settings. A potential also chose some of the relaxations' steps, but every structure here ends on DFT's own forces (at most 0.06 eV/Å, or 0.08 in the other relaxed methods).", "definitions": "A cluster is heaped if an atom sits on top of others, or stands over 1.2 Å above one and clearly further from the slab, so an upright one counts. Any other is called flat, and can be tilted, puckered or even three-dimensional. Either may be a saddle. One under which a bond of the slab has parted counts apart, as reacted. Reactions, alloying and defects weren't searched for. But for their difference, the energies are of the lower of flat and heaped, and a positive binding is a gain.", "known_errors": "This method missed our own marks against measurements. In r²SCAN+rVV10, dimers' binding on metals had a median error of 47% (0.09 eV; always guessing the measured median gives 34%), too strong in 6 of 14, with the right sign in 10 of 11 changes over 0.1 eV. Lone atoms' binding, nearly all on metals, had a median error of 26% (0.53 eV; always guessing the measured median gives 15%), too strong in 21 of 26, with the right sign in 48 of 62 changes over 0.1 eV. Whether the flat cluster of six is the lower gave the observed wetting in 50 of 59 pairs, and wrongly said 'wets' in 9 and 'does not wet' in 0, while guessing that metals alone are wetted gets 50. No nitride, silica or passivated face was among these. A search of twice the effort from another seed, on 25 random pairs of this sort, ended over 0.1 eV lower for 8 of 129 structures and as much higher for 1 (by at most 1.2 eV, or 11% of that one's binding against free atoms). It found 6 forms that the first hadn't, and missed 3. With a denser mesh (and a metal one layer thicker) or a wider sheet, the binding per atom of 12 clusters of four against free atoms moved by at most 0.09 eV (2%). Heaped less flat moved by at most 0.11 eV (10% of its mean size), but for one case whose new search missed the lowest heap, by 2.0 eV.", "doubts": ["Some of these results are doubtful; see the notes after them."], "energies_eV": {"heaped less flat, for the whole cluster (positive if flat is lower)": {"PBEsol": 1.59, "r²SCAN+rVV10": 1.7, "RPBE": 1.03}, "binding per atom, against lone adatoms": {"PBEsol": -0.1, "r²SCAN+rVV10": -0.06, "RPBE": -0.15}, "binding of the last atom, against a lone adatom": {"PBEsol": 0.21, "r²SCAN+rVV10": 0.3, "RPBE": 0.08}, "energy per atom over the bulk metal": {"PBEsol": -0.14, "r²SCAN+rVV10": -0.1, "RPBE": -0.3}, "binding per atom, against free atoms": {"PBEsol": 3.88, "r²SCAN+rVV10": 3.92, "RPBE": 2.76}, "binding against two clusters, of 2 and 2 atoms": {"PBEsol": 3.21, "r²SCAN+rVV10": 3.26, "RPBE": 1.78}}, "agreement_on_the_sign": {"heaped less flat, for the whole cluster (positive if flat is lower)": "all 3 methods agree", "binding per atom, against lone adatoms": "all 3 methods agree"}, "structures_in_PBEsol": {"surface_cell_ang": [[12.01, 0.0], [0.0, 12.01]], "flat": {"shape": "planar", "raised_atoms": 0, "distances_between_neighbours_ang": [2.73, 2.82, 2.83], "each_atom's_nearest_in_the_slab_ang": ["Mo 2.72, Mo 2.75, Mo 2.90, Mo 2.97", "Mo 2.76, Mo 2.78, Mo 2.82, Mo 2.84", "Mo 2.71, Mo 2.76, Mo 2.90, Mo 2.96", "N 2.54"], "heights_over_the_clean_slab's_highest_atom_but_H_ang": [1.58, 1.55, 1.58, 2.14], "largest_move_of_a_slab_atom_but_H_ang": 0.38, "bader_charge_e": -1.74, "atoms'_Hirshfeld_moments_muB": [0.0, 0.0, 0.0, 0.0], "moment_of_the_cell_muB": 0.0, "work_function_eV": 4.47, "binding_within_the_cluster_lifted_off_and_frozen_eV": 5.09, "binding_of_that_frozen_cluster_to_the_slab_eV": 10.41, "distance_to_its_periodic_image_ang": 6.5, "atoms_from_its_middle_ang": ["Au 2.75 0.80 -0.13", "Au 0.00 -2.15 -0.16", "Au -2.75 0.83 -0.13", "Au 0.00 0.51 0.43"], "nearest_slab_atoms_ang": ["N -0.01 0.84 -2.10", "Mo -1.56 -0.76 -1.97", "Mo 1.55 2.39 -1.99", "Mo 1.49 -0.67 -2.08", "Mo -1.49 2.31 -2.10", "Mo 1.47 -3.66 -1.98", "Mo -1.45 -3.66 -2.05", "Mo -4.46 2.29 -1.97", "Mo 4.46 -0.65 -1.98", "Mo -4.47 -0.64 -2.04", "Mo 4.48 2.28 -2.04"]}, "heaped": {"shape": "planar", "raised_atoms": 1, "distances_between_neighbours_ang": [2.58, 2.61, 2.64, 2.66], "each_atom's_nearest_in_the_slab_ang": ["Mo 2.71, Mo 2.77, Mo 2.77, Mo 2.89", "Mo 2.86", "Mo 2.65, Mo 2.81, Mo 2.81", "Mo 4.91"], "heights_over_the_clean_slab's_highest_atom_but_H_ang": [1.52, 2.62, 1.6, 4.19], "largest_move_of_a_slab_atom_but_H_ang": 0.14, "bader_charge_e": -1.32, "atoms'_Hirshfeld_moments_muB": [0.0, 0.0, 0.0, 0.0], "moment_of_the_cell_muB": 0.0, "work_function_eV": 4.58, "binding_within_the_cluster_lifted_off_and_frozen_eV": 6.96, "binding_of_that_frozen_cluster_to_the_slab_eV": 6.95, "distance_to_its_periodic_image_ang": 9.3, "atoms_from_its_middle_ang": ["Au -2.05 -2.05 -0.96", "Au -0.39 -0.40 0.14", "Au 1.34 1.34 -0.88", "Au 1.11 1.11 1.71"], "nearest_slab_atoms_ang": ["Mo 2.59 2.60 -2.85", "Mo -3.42 -3.42 -2.85", "Mo -0.44 -3.42 -2.75", "Mo -3.43 -0.44 -2.75", "Mo -0.37 2.57 -2.75", "Mo 2.57 -0.36 -2.75", "Mo -0.43 -0.42 -2.72", "N 4.13 1.09 -2.54", "N 1.09 4.14 -2.54", "N -1.92 -4.95 -2.53", "N -4.96 -1.92 -2.53"]}}, "lone_adatom": {"binding_against_the_free_atom_eV": {"PBEsol": 3.97, "r²SCAN+rVV10": 3.98, "RPBE": 2.91}, "in_PBEsol": {"each_atom's_nearest_in_the_slab_ang": ["Mo 2.79, Mo 2.79, Mo 2.83, Mo 2.83"], "heights_over_the_clean_slab's_highest_atom_but_H_ang": [1.56], "largest_move_of_a_slab_atom_but_H_ang": 0.05, "bader_charge_e": -0.57, "atoms'_Hirshfeld_moments_muB": [0.0], "moment_of_the_cell_muB": 0.0, "work_function_eV": 4.09}}, "free_atom's_unpaired_electrons": {"PBEsol": 1.0, "r²SCAN+rVV10": 1.0, "RPBE": 1.0}, "bulk_metal_cohesive_energy_eV": {"PBEsol": 3.73, "r²SCAN+rVV10": 3.82, "RPBE": 2.46}, "clean_slab_in_PBEsol": {"work_function_eV": 3.91}, "other_runs": "Those of the lone adatom, the clean slab and the other references are in this pair's record of two atoms, and each smaller cluster's in its own.", "notes_on_the_results": {"doubts": ["The program questioned the state or energy of the heaped cluster of 3 in RPBE (density_in_vacuum).", "The clean slab is magnetic in r²SCAN+rVV10, which may be an artefact, and the energies there include whatever of that magnetism the metal quenches."]}, "run_times": ["relaxations with a learned potential, and not DFT, 4 runs (100 atoms): 1 to 21 s each on one shared H100.", "search for a cluster's structures on the learned potential PET-MAD-S v1.6.0 (100 atoms): 1,344 s on 8 vCPUs (AMD EPYC).", "search for a cluster's structures on the learned potential PET-OMat-S v1.0.0 (100 atoms): 400 s on 8 vCPUs (AMD EPYC).", "PBEsol points of a first look at a cluster, in the DFT code, 3 runs (100 atoms): 103 to 281 s each on 8 vCPUs (AMD EPYC, Intel Xeon).", "PBEsol points of a first look at a cluster (first steps chosen on PET-MAD-S v1.6.0, corrected to them), in the DFT code, 3 runs (100 atoms): 122 to 461 s each on 8 vCPUs (AMD EPYC, AMD EPYC 9755, Intel Xeon).", "PBEsol points of a first look at a cluster (first steps chosen on PET-OMat-S v1.0.0, corrected to them), in the DFT code, 5 runs (100 atoms): 84 to 445 s each on 8 vCPUs (AMD EPYC, AMD EPYC 9755, Intel Xeon).", "PBEsol points that relax a cluster (first steps chosen on PET-OMat-S v1.0.0, corrected to them), in the DFT code, 2 runs (100 atoms): 84 to 333 s each on 8 vCPUs (AMD EPYC, Intel Xeon).", "PBEsol points that relax a cluster, in the DFT code (100 atoms): 61 s on 8 vCPUs (AMD EPYC).", "PBEsol points that relax a cluster (first steps chosen on PET-MAD-S v1.6.0, corrected to them), in the DFT code, 3 runs (100 atoms): 170 to 320 s each on 8 vCPUs (AMD EPYC).", "PBEsol points that relax a cluster, with the search for lower states (first steps chosen on PET-OMat-S v1.0.0, corrected to them), in the DFT code, 3 runs (100 atoms): 453 to 1,041 s each on 32 vCPUs (AMD EPYC 9755, Intel Xeon).", "PBEsol points that relax a cluster, with the search for lower states, in the DFT code (100 atoms): 751 s on 32 vCPUs (AMD EPYC 9755).", "r²SCAN+rVV10 points that relax a cluster, with the search for lower states (first steps chosen on PET-OMat-S v1.0.0, corrected to them), in the DFT code, 2 runs (100 atoms): 835 to 840 s each on 32 vCPUs (AMD EPYC).", "RPBE points that relax a cluster, with the search for lower states (first steps chosen on PET-OMat-S v1.0.0, corrected to them), in the DFT code, 2 runs (100 atoms): 365 to 412 s each on 32 vCPUs (AMD EPYC).", "PBEsol single points of a cluster lifted off its slab, with the search for lower states, in the DFT code, 2 runs (4 atoms): 26 to 119 s each on 8 vCPUs (Intel Xeon)."]}